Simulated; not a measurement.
{"material": "Immm RbO(011) on P4₂/mnm ZnF₂(100)", "family": "junctions of semiconductors and insulators", "design": {"substrate": "ZnF2", "film": "RbO", "fit": 1}, "method": "One abrupt interface between two stoichiometric slabs in vacuum, at 0 K, with the film strained to the substrate. Indices are on the axes of each space group's standard setting. Each crystal was relaxed beforehand in r²SCAN+rVV10 in VASP. The learned potential PET-MAD ranked its faces and endings, and with D3 chose the arrangement, and but for magnetic metals and some other magnets set the film's thinning and inner displacements and each slab's far face, which DFT holds as they are. r²SCAN+rVV10 in our DFT code (PAW, 480 eV, dipole correction) relaxed up to 6 Å on each side of the interface, and the same atoms of each slab alone, for up to three pairs of endings. The values are those of the pair with the highest work of separation less the cost of its two cuts, which is the potential's less what the bare slabs gain in DFT. Band edges are those of the unstrained bulk crystals in HSE06, plus any spin–orbit shift from r²SCAN in VASP, lined up by the atoms' potentials in each slab's middle, and followed to the interface along any field there.", "check_against_measurements": {"summary": "The valence offsets were compared with published measurements on 103 pairs, whatever face was measured, and the conduction offsets on 40, many of them derived from measured gaps. They were 0.91 and 0.93 eV off (root mean square). Half of the valence offsets were within 0.38 eV, but 19 missed by over 1 eV, and the worst by 3.9 eV. Sorted afterwards, those with a face that is said to be made neutral by a partly filled plane, or with a warning of a field, did no better than predicting no change, and those with a gap of over 6 eV were about 1.2 eV off. The work and the dipole are unchecked. About a fifth of the library was added after this comparison: most of its magnets, ordered alloys and semimetals, every crystal of over 24 atoms, and those with Pr, Nd or a noble gas.", "properties": {"valence offset": {"bar": "missed, with a mean error in a change of 0.92 eV, against a bar of 0.35 and 1.76 for predicting no change", "least_change_taken_as_resolved": "0.95 eV"}, "conduction offset": {"bar": "missed, with a mean error in a change of 0.70 eV, against a bar of 0.35 and 1.42 for predicting no change", "least_change_taken_as_resolved": "0.95 eV"}}}, "known_limit": "Our DFT code often warns that a k-mesh, which is shifted off Γ, lacks the crystal's symmetry. For 107 bulk crystals with that warning, the HSE06 gaps were within 0.1 eV of VASP's. Its effect on the slabs is untested.", "warnings": ["Nothing tests how far the two crystals would react in time, or whether this interface could be grown. Other faces, endings or oxygen contents can give very different values."], "caution": "Some of these results are doubtful; see the notes after them.", "substrate": {"formula": "ZnF2", "space_group": "P4_2/mnm", "lattice_lengths_A": [4.683, 4.683, 3.132], "face": "(100)", "cells_in_the_ending": 1, "outer_planes_before_relaxing": "F, Zn at 0.9 Å, F at 1.8 Å, F at 2.3 Å", "on_the_relaxed_bare_face": "each element's outermost atom lies at a depth of 0.0 Å for F and 1.0 Å for Zn", "hse06_gap_eV": 6.15, "r2scan_rvv10_gap_without_spin_orbit_coupling_eV": 4.2, "spin_orbit_coupling_included": true, "bare_ionisation_energy_eV": 10.46, "bare_electron_affinity_eV": 4.3}, "film": {"formula": "RbO", "space_group": "Immm", "lattice_lengths_A": [4.14, 5.951, 7.025], "face": "(011)", "cells_in_the_ending": 1, "outer_planes_before_relaxing": "Rb, O at 0.5 Å, O at 1.7 Å, Rb at 2.2 Å", "on_the_relaxed_bare_face": "each element's outermost atom lies at a depth of 0.0 Å for Rb and 0.5 Å for O", "note": "The lattice lengths are the unstrained crystal's, and the bare levels the strained film's.", "hse06_gap_eV": 3.5, "r2scan_rvv10_gap_without_spin_orbit_coupling_eV": 2.21, "spin_orbit_coupling_included": true, "bare_ionisation_energy_eV": 2.72, "bare_electron_affinity_eV": -0.78}, "fit": "3 cells of RbO(011) on 4 of ZnF₂(100), with [3-11] along [01-2], in 58.7 Å² and 144 atoms; the film is strained by +1.7% and +0.9% in the plane and −0.9% along its normal", "values": {"valence_offset_eV": 5.02, "conduction_offset_eV": 2.37, "work_of_separation_J_per_m2": 0.36, "shortest_distance_across_A": 2.77, "interface_dipole_eV": -2.71, "alignment": "staggered (type II), with the lower conduction edge in ZnF₂ and the higher valence edge in RbO"}, "standard_errors": {"valence_offset_eV": 0.2, "conduction_offset_eV": 0.2, "interface_dipole_eV": 0.2}, "definitions": {"valence_offset_eV": "The film's valence edge less the substrate's.", "conduction_offset_eV": "The film's conduction edge less the substrate's.", "work_of_separation_J_per_m2": "The energy to part the interface into two relaxed slabs, with the film still strained.", "shortest_distance_across_A": "The shortest distance between an atom of the substrate and one of the film.", "interface_dipole_eV": "How far joining raises the film's levels against the substrate's, from where a common vacuum level puts them.", "standard_errors": "Rough allowances for tied endings, a field in a slab, charge in r²SCAN's bands or a semimetal's gap on the k-mesh. They aren't statistical, and leave out the method's own error."}, "search": ["the learned potential PET-MAD, with D3's dispersion, relaxed 32 placings, and has a work of separation of 0.78 J/m² for this one", "ZnF₂ ends, before relaxing and in one cell of its face, in F, Zn at 0.9 Å, F at 1.8 Å, F at 2.3 Å", "RbO ends, before relaxing and in one cell of its face, in Rb, O at 0.5 Å, O at 1.7 Å, Rb at 2.2 Å"], "other_endings": [], "bonding": "shortest distance across 2.77 Å (Rb–F, the film's atom first); contacts within 1.17 times their covalent radii and 0.7 Å of both atoms' shortest: Rb–F 5.1 per nm² at 2.77–2.91 Å", "structure": {"cell_A": [[6.264, 4.683, 0.0], [-6.264, 4.683, 0.0], [0.0, 0.0, 50.4]], "symbols": "F Zn F F Zn F F Zn F F Zn F F Zn F F Zn F F Zn F F Zn F F Zn F F Zn F F Zn F F Zn F F Zn F F Zn F F Zn F F Zn F F Zn F F Zn F F Zn F F Zn F F Zn F F Zn F F Zn F F Zn F F Zn F F Zn F F Zn F F Zn F F Zn F F Zn F F Zn F F Zn F Rb O O Rb Rb O O Rb Rb O O Rb Rb O O Rb Rb O O Rb Rb O O Rb Rb O O Rb Rb O O Rb Rb O O Rb Rb O O Rb Rb O O Rb Rb O O Rb", "substrate_atoms": 96, "positions_from_the_learned_potential_A": [[-3.14, 6.41, 6.75], [-1.57, 6.99, 7.72], [3.13, 3.37, 8.6], [-1.56, 5.66, 9.21], [-3.13, 4.69, 10.1], [4.7, 3.75, 11.0], [-3.13, 6.09, 11.53], [-1.57, 7.02, 12.44], [3.13, 3.26, 13.36], [-1.57, 5.61, 13.86], [-3.13, 4.68, 14.78], [4.7, 3.76, 15.71], [-3.13, 6.1, 16.2], [-1.57, 7.02, 17.12], [3.13, 3.26, 18.05], [-1.57, 5.61, 18.54], [-3.13, 4.68, 19.47], [4.7, 3.79, 20.45], [-3.13, 6.07, 20.95], [-1.56, 7.02, 21.78], [3.13, 3.23, 22.78], [-1.57, 5.69, 23.32], [-3.14, 4.69, 24.15], [4.69, 4.13, 25.24], [-0.0, 1.72, 6.75], [1.56, 2.31, 7.72], [-0.0, 3.37, 8.6], [-4.7, 5.66, 9.21], [0.0, 0.01, 10.1], [1.57, 3.75, 11.0], [-0.0, 1.41, 11.53], [1.57, 2.34, 12.44], [0.0, 3.26, 13.36], [-4.7, 5.61, 13.86], [0.0, 0.0, 14.78], [1.57, 3.76, 15.71], [0.0, 1.42, 16.2], [1.57, 2.34, 17.12], [0.0, 3.26, 18.05], [-4.7, 5.61, 18.54], [0.0, 0.0, 19.47], [1.57, 3.79, 20.45], [-0.01, 1.39, 20.96], [1.56, 2.33, 21.77], [-0.0, 3.23, 22.79], [-4.7, 5.69, 23.33], [-6.25, 4.68, 24.14], [1.57, 4.08, 25.18], [-0.0, 6.41, 6.75], [1.56, 6.99, 7.72], [-0.0, 8.05, 8.6], [1.57, 5.66, 9.21], [0.0, 4.69, 10.1], [-4.7, 3.75, 11.0], [-0.0, 6.09, 11.53], [1.57, 7.02, 12.44], [0.0, 7.95, 13.36], [1.57, 5.61, 13.86], [0.0, 4.68, 14.78], [-4.7, 3.76, 15.71], [0.0, 6.1, 16.2], [1.57, 7.02, 17.12], [0.0, 7.95, 18.05], [1.57, 5.61, 18.54], [0.0, 4.68, 19.47], [-4.7, 3.79, 20.46], [0.0, 6.07, 20.96], [1.57, 7.03, 21.79], [0.0, 7.92, 22.82], [1.57, 5.7, 23.33], [-0.01, 4.67, 24.11], [-4.7, 4.21, 25.32], [3.13, 6.41, 6.75], [-1.57, 2.31, 7.72], [-3.13, 3.37, 8.6], [4.7, 5.66, 9.21], [3.13, 4.69, 10.1], [-1.56, 3.75, 11.0], [3.13, 6.09, 11.53], [-1.57, 2.34, 12.44], [-3.13, 3.26, 13.36], [4.7, 5.61, 13.86], [3.13, 4.68, 14.78], [-1.57, 3.76, 15.71], [3.13, 6.1, 16.2], [-1.57, 2.34, 17.12], [-3.13, 3.26, 18.05], [4.7, 5.61, 18.54], [3.13, 4.68, 19.47], [-1.57, 3.79, 20.45], [3.13, 6.08, 20.96], [-1.57, 2.34, 21.78], [-3.14, 3.24, 22.83], [4.7, 5.69, 23.33], [3.14, 4.66, 24.1], [-1.56, 4.17, 25.27], [-0.65, 7.66, 43.65], [-0.66, 4.76, 43.13], [-4.84, 3.78, 41.97], [1.42, 5.59, 41.47], [-4.82, 3.73, 39.14], [1.44, 5.5, 38.66], [5.61, 4.6, 37.45], [-0.65, 6.37, 36.97], [5.62, 4.5, 34.64], [-0.65, 6.27, 34.16], [-0.65, 5.37, 32.95], [1.44, 7.16, 32.43], [-0.67, 5.29, 30.07], [1.42, 7.14, 29.65], [1.42, 6.16, 28.53], [-0.63, 7.89, 27.71], [-2.74, 2.98, 43.65], [3.52, 4.76, 43.13], [-0.66, 3.78, 41.97], [-0.66, 0.91, 41.47], [-0.65, 3.73, 39.14], [-0.65, 0.82, 38.66], [-2.74, 4.6, 37.45], [3.52, 6.37, 36.97], [-2.74, 4.5, 34.64], [3.53, 6.27, 34.16], [3.53, 5.37, 32.95], [-0.65, 2.48, 32.43], [3.52, 5.3, 30.06], [-0.67, 2.46, 29.65], [-0.68, 1.49, 28.52], [-2.78, 3.24, 27.69], [1.43, 2.98, 43.65], [-4.83, 4.76, 43.13], [3.52, 3.78, 41.97], [-2.75, 5.59, 41.47], [3.53, 3.73, 39.14], [-2.74, 5.5, 38.66], [1.44, 4.6, 37.45], [1.44, 1.68, 36.97], [1.44, 4.5, 34.64], [1.44, 1.59, 34.16], [-4.83, 5.37, 32.95], [-2.73, 7.16, 32.43], [-4.84, 5.29, 30.07], [-2.75, 7.14, 29.64], [-2.75, 6.16, 28.53], [1.42, 3.19, 27.76]], "relaxed_positions_A": [[-3.14, 6.41, 6.75], [-1.57, 6.99, 7.72], [3.13, 3.37, 8.6], [-1.56, 5.66, 9.21], [-3.13, 4.69, 10.1], [4.7, 3.75, 11.0], [-3.13, 6.09, 11.53], [-1.57, 7.02, 12.44], [3.13, 3.26, 13.36], [-1.57, 5.61, 13.86], [-3.13, 4.68, 14.78], [4.7, 3.76, 15.71], [-3.13, 6.1, 16.2], [-1.57, 7.02, 17.12], [3.13, 3.26, 18.05], [-1.57, 5.61, 18.54], [-3.13, 4.68, 19.47], [4.7, 3.76, 20.4], [-3.13, 6.07, 20.93], [-1.56, 7.03, 21.8], [3.13, 3.3, 22.72], [-1.57, 5.73, 23.35], [-3.14, 4.68, 24.18], [4.7, 4.1, 25.21], [-0.0, 1.72, 6.75], [1.56, 2.31, 7.72], [-0.0, 3.37, 8.6], [-4.7, 5.66, 9.21], [0.0, 0.01, 10.1], [1.57, 3.75, 11.0], [-0.0, 1.41, 11.53], [1.57, 2.34, 12.44], [0.0, 3.26, 13.36], [-4.7, 5.61, 13.86], [0.0, 0.0, 14.78], [1.57, 3.76, 15.71], [0.0, 1.42, 16.2], [1.57, 2.34, 17.12], [0.0, 3.26, 18.05], [-4.7, 5.61, 18.54], [0.0, 0.0, 19.47], [1.57, 3.76, 20.39], [-0.0, 1.39, 20.93], [1.56, 2.34, 21.8], [-0.0, 3.3, 22.73], [-4.7, 5.73, 23.35], [-6.26, 4.67, 24.18], [1.57, 4.06, 25.17], [-0.0, 6.41, 6.75], [1.56, 6.99, 7.72], [-0.0, 8.05, 8.6], [1.57, 5.66, 9.21], [0.0, 4.69, 10.1], [-4.7, 3.75, 11.0], [-0.0, 6.09, 11.53], [1.57, 7.02, 12.44], [0.0, 7.95, 13.36], [1.57, 5.61, 13.86], [0.0, 4.68, 14.78], [-4.7, 3.76, 15.71], [0.0, 6.1, 16.2], [1.57, 7.02, 17.12], [0.0, 7.95, 18.05], [1.57, 5.61, 18.54], [0.0, 4.68, 19.47], [-4.7, 3.76, 20.4], [0.0, 6.08, 20.93], [1.57, 7.04, 21.81], [0.0, 7.99, 22.75], [1.56, 5.74, 23.35], [-0.01, 4.66, 24.15], [-4.7, 4.14, 25.28], [3.13, 6.41, 6.75], [-1.57, 2.31, 7.72], [-3.13, 3.37, 8.6], [4.7, 5.66, 9.21], [3.13, 4.69, 10.1], [-1.56, 3.75, 11.0], [3.13, 6.09, 11.53], [-1.57, 2.34, 12.44], [-3.13, 3.26, 13.36], [4.7, 5.61, 13.86], [3.13, 4.68, 14.78], [-1.57, 3.76, 15.71], [3.13, 6.1, 16.2], [-1.57, 2.34, 17.12], [-3.13, 3.26, 18.05], [4.7, 5.61, 18.54], [3.13, 4.68, 19.47], [-1.57, 3.76, 20.4], [3.13, 6.08, 20.93], [-1.57, 2.35, 21.81], [-3.13, 3.31, 22.76], [4.7, 5.74, 23.35], [3.14, 4.66, 24.14], [-1.56, 4.11, 25.24], [-0.66, 7.67, 43.56], [-0.66, 4.76, 43.04], [-4.84, 3.79, 41.87], [1.42, 5.6, 41.37], [-4.83, 3.73, 39.05], [1.43, 5.51, 38.56], [5.61, 4.6, 37.35], [-0.66, 6.37, 36.87], [5.61, 4.5, 34.55], [-0.65, 6.28, 34.06], [-0.66, 5.37, 32.85], [1.43, 7.17, 32.37], [-0.66, 5.25, 30.04], [1.43, 7.1, 29.53], [1.43, 6.09, 28.46], [-0.65, 7.88, 27.75], [-2.75, 2.98, 43.56], [3.51, 4.76, 43.04], [-0.67, 3.79, 41.87], [-0.67, 0.91, 41.37], [-0.66, 3.73, 39.05], [-0.65, 0.82, 38.56], [-2.74, 4.6, 37.35], [3.52, 6.37, 36.87], [-2.74, 4.5, 34.55], [3.52, 6.28, 34.06], [3.52, 5.37, 32.85], [-0.66, 2.49, 32.37], [3.51, 5.26, 30.04], [-0.68, 2.42, 29.54], [-0.67, 1.41, 28.46], [-2.77, 3.21, 27.72], [1.43, 2.98, 43.56], [-4.84, 4.76, 43.04], [3.51, 3.79, 41.87], [-2.76, 5.6, 41.37], [3.52, 3.73, 39.05], [-2.74, 5.51, 38.56], [1.43, 4.6, 37.35], [1.43, 1.69, 36.87], [1.43, 4.5, 34.55], [1.43, 1.59, 34.06], [-4.83, 5.37, 32.85], [-2.74, 7.17, 32.37], [-4.84, 5.25, 30.04], [-2.74, 7.1, 29.54], [-2.75, 6.09, 28.46], [1.42, 3.18, 27.8]], "largest_force_eV_per_A": 0.032}, "notes_on_the_results": {"warnings": ["The slab of ZnF₂ carries a field, by which its levels are put 0.17 eV lower at the interface than in its middle. The values are less sure for that.", "In r²SCAN's narrower gaps the two crystals' bands overlap, so charge that passes between them may make the offsets too small."]}, "run_times": ["structure search with the learned potential PET-MAD and D3 (144 atoms): 282 s on 16 vCPUs (AMD EPYC).", "r²SCAN+rVV10 potentials and edges of a bulk crystal in our DFT code, 2 runs (4 to 6 atoms): 5 s each on 16 vCPUs (AMD EPYC).", "HSE06 band edges of a bulk crystal in our DFT code, 2 runs (4 to 6 atoms): 6 to 7 s each on 16 vCPUs (AMD EPYC).", "r²SCAN+rVV10 relaxation of a slab in our DFT code, 3 runs (48 to 144 atoms): 40 to 417 s each on 16 vCPUs (AMD EPYC, Intel Xeon).", "r²SCAN+rVV10 single point of a slab in our DFT code, 3 runs (48 to 144 atoms): 53 to 549 s each on 16 vCPUs (AMD EPYC, Intel Xeon)."]}